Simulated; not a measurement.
{"material": "P4/nmm ThOS(001) on F-43m CuBr(100)", "family": "junctions of semiconductors and insulators", "design": {"substrate": "CuBr", "film": "ThOS", "fit": 1}, "method": "One abrupt interface between two stoichiometric slabs in vacuum, at 0 K, with the film strained to the substrate. Indices are on the axes of each space group's standard setting. Each crystal was relaxed beforehand in r²SCAN+rVV10 in VASP. The learned potential PET-MAD ranked its faces and endings, and with D3 chose the arrangement, and but for magnetic metals and some other magnets set the film's thinning and inner displacements and each slab's far face, which DFT holds as they are. r²SCAN+rVV10 in our DFT code (PAW, 480 eV, dipole correction) relaxed up to 6 Å on each side of the interface, and the same atoms of each slab alone, for up to three pairs of endings. The values are those of the pair with the highest work of separation less the cost of its two cuts, which is the potential's less what the bare slabs gain in DFT. Band edges are those of the unstrained bulk crystals in HSE06, plus any spin–orbit shift from r²SCAN in VASP, lined up by the atoms' potentials in each slab's middle, and followed to the interface along any field there.", "check_against_measurements": {"summary": "The valence offsets were compared with published measurements on 103 pairs, whatever face was measured, and the conduction offsets on 40, many of them derived from measured gaps. They were 0.91 and 0.93 eV off (root mean square). Half of the valence offsets were within 0.38 eV, but 19 missed by over 1 eV, and the worst by 3.9 eV. Sorted afterwards, those with a face that is said to be made neutral by a partly filled plane, or with a warning of a field, did no better than predicting no change, and those with a gap of over 6 eV were about 1.2 eV off. The work and the dipole are unchecked. About a fifth of the library was added after this comparison: most of its magnets, ordered alloys and semimetals, every crystal of over 24 atoms, and those with Pr, Nd or a noble gas.", "properties": {"valence offset": {"bar": "missed, with a mean error in a change of 0.92 eV, against a bar of 0.35 and 1.76 for predicting no change", "least_change_taken_as_resolved": "0.95 eV"}, "conduction offset": {"bar": "missed, with a mean error in a change of 0.70 eV, against a bar of 0.35 and 1.42 for predicting no change", "least_change_taken_as_resolved": "0.95 eV"}}}, "known_limit": "Our DFT code often warns that a k-mesh, which is shifted off Γ, lacks the crystal's symmetry. For 107 bulk crystals with that warning, the HSE06 gaps were within 0.1 eV of VASP's. Its effect on the slabs is untested.", "warnings": ["Nothing tests how far the two crystals would react in time, or whether this interface could be grown. Other faces, endings or oxygen contents can give very different values."], "caution": "Some of these results are doubtful; see the notes after them.", "substrate": {"formula": "CuBr", "space_group": "F-43m", "lattice_lengths_A": [5.624, 5.624, 5.624], "face": "(100)", "cells_in_the_ending": 2, "outer_planes_before_relaxing": "Cu, Br₂ at 1.4 Å, Cu₂ at 2.8 Å", "on_the_relaxed_bare_face": "each element's outermost atom lies at a depth of 0.0 Å for Br and 0.4 Å for Cu", "hse06_gap_eV": 2.19, "r2scan_rvv10_gap_without_spin_orbit_coupling_eV": 0.88, "spin_orbit_coupling_included": true, "bare_ionisation_energy_eV": 5.79, "bare_electron_affinity_eV": 3.6}, "film": {"formula": "ThOS", "space_group": "P4/nmm", "lattice_lengths_A": [3.967, 3.967, 6.753], "face": "(001)", "cells_in_the_ending": 1, "outer_planes_before_relaxing": "S, Th at 1.1 Å, O₂ at 2.4 Å", "on_the_relaxed_bare_face": "each element's outermost atom lies at a depth of 0.0 Å for S, 1.1 Å for Th and 2.5 Å for O", "note": "The lattice lengths are the unstrained crystal's, and the bare levels the strained film's.", "hse06_gap_eV": 1.85, "r2scan_rvv10_gap_without_spin_orbit_coupling_eV": 1.46, "spin_orbit_coupling_included": true, "bare_ionisation_energy_eV": 6.8, "bare_electron_affinity_eV": 4.96}, "fit": "2 cells of ThOS(001) on 2 of CuBr(100), with [1-10] along [001], in 31.6 Å² and 80 atoms; the film is strained by +0.2% and +0.2% in the plane and −0.1% along its normal", "values": {"valence_offset_eV": -1.05, "conduction_offset_eV": -1.39, "work_of_separation_J_per_m2": 0.8, "shortest_distance_across_A": 2.32, "interface_dipole_eV": -0.03, "alignment": "staggered (type II), with the lower conduction edge in ThOS and the higher valence edge in CuBr"}, "standard_errors": {"valence_offset_eV": 0.2, "conduction_offset_eV": 0.2, "interface_dipole_eV": 0.2}, "definitions": {"valence_offset_eV": "The film's valence edge less the substrate's.", "conduction_offset_eV": "The film's conduction edge less the substrate's.", "work_of_separation_J_per_m2": "The energy to part the interface into two relaxed slabs, with the film still strained.", "shortest_distance_across_A": "The shortest distance between an atom of the substrate and one of the film.", "interface_dipole_eV": "How far joining raises the film's levels against the substrate's, from where a common vacuum level puts them.", "standard_errors": "Rough allowances for tied endings, a field in a slab, charge in r²SCAN's bands or a semimetal's gap on the k-mesh. They aren't statistical, and leave out the method's own error."}, "search": ["the learned potential PET-MAD, with D3's dispersion, relaxed 32 placings of 2 pairs of endings, and has a work of separation of 0.80 J/m² for this one", "CuBr(100) is made neutral by a partly filled outer plane, and ends, before relaxing and in 2 cells of its face, in Cu, Br₂ at 1.4 Å, Cu₂ at 2.8 Å", "ThOS ends, before relaxing and in one cell of its face, in S, Th at 1.1 Å, O₂ at 2.4 Å"], "other_endings": ["in the same DFT with CuBr ending in Br, Cu₂ at 1.4 Å, Br₂ at 2.8 Å, which ranks 0.69 J/m² behind: valence offset −0.12 eV, conduction offset −0.46 eV, dipole +0.31 eV and work of separation 0.27 J/m², with a bare ionisation energy of 6.37 eV for CuBr and Th–Br nearest across (its joined cell's furthest atom, of Cu, moved 1.01 Å)"], "bonding": "shortest distance across 2.32 Å (S–Cu, the film's atom first); contacts within 1.17 times their covalent radii and 0.7 Å of both atoms' shortest: S–Cu 6.3 per nm² at 2.32 Å, Th–Br 6.3 per nm² at 3.53 Å", "structure": {"cell_A": [[3.976, 3.976, 0.0], [-3.976, 3.976, 0.0], [0.0, 0.0, 60.48]], "symbols": "Cu Br Br Cu Cu Br Br Cu Cu Br Br Cu Cu Br Br Cu Cu Br Br Cu Cu Br Br Cu Cu Br Br Cu Cu Br Br Cu S Th O O Th S S Th O O Th S S Th O O Th S S Th O O Th S S Th O O Th S S Th O O Th S S Th O O Th S S Th O O Th S", "substrate_atoms": 32, "positions_from_the_learned_potential_A": [[-3.95, 3.95, 7.09], [1.78, 3.98, 6.62], [-1.72, 3.98, 6.6], [1.97, 1.98, 7.98], [1.96, 5.99, 7.98], [-0.01, 1.99, 9.52], [-0.01, 5.96, 9.52], [-3.98, 3.98, 10.92], [0.0, 3.98, 10.92], [1.99, 3.98, 12.33], [-1.99, 3.98, 12.33], [1.99, 1.99, 13.73], [-1.99, 1.99, 13.73], [0.0, 1.99, 15.14], [0.0, 5.96, 15.14], [-3.98, 3.98, 16.54], [0.0, 3.98, 16.54], [1.99, 3.98, 17.95], [-1.99, 3.98, 17.95], [-1.99, 5.96, 19.36], [-1.99, 1.99, 19.36], [-0.0, 1.99, 20.76], [-0.0, 5.96, 20.76], [-3.96, 3.98, 22.18], [0.0, 3.98, 22.17], [1.99, 3.97, 23.55], [-1.98, 3.98, 23.56], [1.99, 2.0, 24.99], [-1.98, 1.98, 24.98], [0.01, 1.85, 26.34], [0.01, 6.08, 26.33], [0.01, 3.97, 27.48], [0.01, 1.98, 53.88], [2.0, 3.96, 52.75], [0.02, 3.97, 51.42], [-1.97, 5.95, 51.42], [0.01, 1.98, 50.09], [2.0, 3.97, 49.0], [0.01, 1.98, 47.13], [2.0, 3.97, 46.04], [0.01, 3.97, 44.69], [-1.98, 5.96, 44.69], [0.01, 1.98, 43.34], [2.0, 3.97, 42.26], [0.01, 1.98, 40.38], [2.0, 3.97, 39.3], [0.01, 3.97, 37.95], [-1.98, 5.96, 37.95], [0.01, 1.98, 36.6], [2.0, 3.97, 35.51], [0.01, 1.98, 33.64], [2.0, 3.97, 32.57], [0.02, 3.97, 31.24], [-1.97, 5.96, 31.23], [0.01, 1.99, 29.91], [1.94, 3.97, 28.77], [0.01, 5.96, 53.88], [-1.98, 3.96, 52.75], [-3.96, 3.97, 51.42], [-1.97, 1.98, 51.42], [0.01, 5.96, 50.09], [-1.98, 3.97, 49.0], [0.01, 5.96, 47.13], [-1.98, 3.97, 46.04], [-3.96, 3.97, 44.69], [-1.98, 1.98, 44.69], [0.01, 5.96, 43.34], [-1.98, 3.97, 42.26], [0.01, 5.96, 40.38], [-1.98, 3.97, 39.3], [-3.96, 3.97, 37.95], [-1.98, 1.98, 37.95], [0.01, 5.96, 36.6], [-1.98, 3.97, 35.51], [0.01, 5.96, 33.64], [-1.98, 3.97, 32.57], [-3.96, 3.97, 31.19], [-1.97, 1.98, 31.23], [0.01, 5.95, 29.91], [-1.92, 3.97, 28.77]], "relaxed_positions_A": [[-3.95, 3.95, 7.09], [1.78, 3.98, 6.62], [-1.72, 3.98, 6.6], [1.97, 1.98, 7.98], [1.96, 5.99, 7.98], [-0.01, 1.99, 9.52], [-0.01, 5.96, 9.52], [-3.98, 3.98, 10.92], [0.0, 3.98, 10.92], [1.99, 3.98, 12.33], [-1.99, 3.98, 12.33], [1.99, 1.99, 13.73], [-1.99, 1.99, 13.73], [0.0, 1.99, 15.14], [0.0, 5.96, 15.14], [-3.98, 3.98, 16.54], [0.0, 3.98, 16.54], [1.99, 3.98, 17.95], [-1.99, 3.98, 17.95], [-1.99, 5.96, 19.36], [-1.99, 1.99, 19.36], [0.0, 1.99, 20.76], [0.0, 5.96, 20.76], [-3.96, 3.98, 22.18], [0.0, 3.98, 22.17], [1.99, 3.97, 23.56], [-1.97, 3.98, 23.57], [2.0, 1.99, 25.0], [-1.98, 1.98, 25.0], [0.01, 1.83, 26.36], [0.01, 6.11, 26.35], [0.01, 3.97, 27.46], [0.01, 1.98, 53.89], [2.0, 3.97, 52.76], [0.02, 3.97, 51.44], [-1.97, 5.96, 51.44], [0.01, 1.98, 50.1], [2.0, 3.97, 49.02], [0.01, 1.98, 47.14], [2.0, 3.97, 46.06], [0.01, 3.97, 44.71], [-1.98, 5.96, 44.71], [0.01, 1.98, 43.36], [2.0, 3.97, 42.27], [0.01, 1.98, 40.4], [2.0, 3.97, 39.31], [0.01, 3.97, 37.96], [-1.98, 5.96, 37.96], [0.01, 1.98, 36.61], [2.0, 3.97, 35.53], [0.01, 1.98, 33.65], [2.0, 3.97, 32.57], [0.01, 3.97, 31.24], [-1.98, 5.96, 31.23], [0.01, 1.99, 29.88], [1.94, 3.97, 28.75], [0.01, 5.96, 53.89], [-1.98, 3.97, 52.76], [-3.96, 3.97, 51.44], [-1.97, 1.98, 51.44], [0.01, 5.96, 50.1], [-1.98, 3.97, 49.02], [0.01, 5.96, 47.14], [-1.98, 3.97, 46.06], [-3.96, 3.97, 44.71], [-1.98, 1.98, 44.71], [0.01, 5.96, 43.36], [-1.98, 3.97, 42.27], [0.01, 5.96, 40.4], [-1.98, 3.97, 39.31], [-3.96, 3.97, 37.96], [-1.98, 1.98, 37.96], [0.01, 5.96, 36.61], [-1.98, 3.97, 35.53], [0.01, 5.96, 33.65], [-1.98, 3.97, 32.57], [-3.96, 3.97, 31.19], [-1.98, 1.98, 31.23], [0.01, 5.95, 29.88], [-1.91, 3.97, 28.75]], "largest_force_eV_per_A": 0.075}, "notes_on_the_results": {"warnings": ["CuBr's bare levels, and so the dipole, are those of its partly filled plane, and may be far from a real surface's. So may the line-up, where the crystals hardly bond.", "In r²SCAN's narrower gaps the two crystals' bands overlap, so charge that passes between them may make the offsets too small.", "Alone, the slab of CuBr has rearranged, moving an atom of Cu by 1.7 Å. Its bare levels are that slab's, and the work is measured against it."]}, "run_times": ["structure search with the learned potential PET-MAD and D3 (80 atoms): 137 s on 16 vCPUs (AMD EPYC).", "r²SCAN+rVV10 potentials and edges of a bulk crystal in our DFT code, 2 runs (2 to 6 atoms): 6 to 9 s each on 16 vCPUs (AMD EPYC, Intel Xeon).", "HSE06 band edges of a bulk crystal in our DFT code, 2 runs (2 to 6 atoms): 6 s each on 16 vCPUs (AMD EPYC).", "r²SCAN+rVV10 relaxation of a slab in our DFT code, 5 runs (32 to 80 atoms): 40 to 478 s each on 16 vCPUs (Intel Xeon).", "r²SCAN+rVV10 single point of a slab in our DFT code, 5 runs (32 to 80 atoms): 36 to 375 s each on 16 vCPUs (Intel Xeon)."]}